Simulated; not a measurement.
{"formula": "Ba7Nb3O15", "space_group": "P1", "property": "band gap", "method": {"name": "HSE06, without phonons or spin–orbit coupling", "program": "dft", "known_error": "We have no test on such magnets, and in our tests on 44 magnetic insulators of 3d metals HSE06 missed the measured gap by 0.7 eV on average."}, "notes": ["The least direct gap is taken within one spin.", "Coordinates of k are in the reciprocal axes of the conventional cell.", "The remaining notes are on the crystal's structure and ground state.", "r²SCAN can choose the wrong magnetic order, or give one to a crystal that really has none."], "caution": "The crystal's structure or ground state is in some doubt; see the notes after the results.", "structure": {"cell": {"a": 8.987, "b": 10.663, "c": 10.738, "alpha": 79.07, "beta": 63.9, "gamma": 64.6}, "sites": [["Ba", "1a", 0, 0, 0], ["Ba", "1a", -0.0061, 0.9224, 0.6448], ["Ba", "1a", 0.0995, 0.124, 0.2633], ["Ba", "1a", 0.1675, 0.3265, 0.835], ["Ba", "1a", 0.1804, 0.474, 0.1773], ["Ba", "1a", 0.3098, 0.5252, 0.4304], ["Ba", "1a", 0.4077, 0.7284, 0.0633], ["Ba", "1a", 0.4175, 0.9207, 0.6449], ["Ba", "1a", 0.515, 0.1332, 0.2737], ["Ba", "1a", 0.6437, 0.1739, 0.5265], ["Ba", "1a", 0.6579, 0.3199, 0.8681], ["Ba", "1a", 0.7372, 0.5119, 0.4432], ["Ba", "1a", 0.822, 0.6483, 0.7046], ["Ba", "1a", 0.8401, 0.7231, 0.054], ["Nb", "1a", 0.0919, 0.2233, 0.5716], ["Nb", "1a", 0.3157, 0.6141, 0.7525], ["Nb", "1a", 0.4338, 0.8236, 0.3511], ["Nb", "1a", 0.5085, 0.0332, 0.9501], ["Nb", "1a", 0.7314, 0.4246, 0.1328], ["Nb", "1a", 0.9431, 0.8243, 0.3522], ["O", "1a", 0.0545, 0.7586, 0.1591], ["O", "1a", 0.0704, 0.0913, 0.7311], ["O", "1a", 0.1409, 0.5768, 0.7048], ["O", "1a", 0.1515, 0.8246, 0.3567], ["O", "1a", 0.1614, 0.2972, 0.3822], ["O", "1a", 0.1377, 0.7887, 0.8294], ["O", "1a", 0.2693, 0.0048, 0.4432], ["O", "1a", 0.2915, 0.0185, 0.9771], ["O", "1a", 0.293, 0.5013, 0.9078], ["O", "1a", 0.3316, 0.1895, 0.5641], ["O", "1a", 0.3813, 0.2019, 0.0794], ["O", "1a", 0.3588, 0.7329, 0.5355], ["O", "1a", 0.4529, 0.9158, 0.1682], ["O", "1a", 0.4394, 0.4448, 0.6252], ["O", "1a", 0.4964, 0.4508, 0.1368], ["O", "1a", 0.5329, 0.1472, 0.7958], ["O", "1a", 0.5395, 0.6443, 0.2601], ["O", "1a", 0.536, 0.6278, 0.7181], ["O", "1a", 0.6429, 0.8229, 0.3479], ["O", "1a", 0.6884, 0.8589, 0.8747], ["O", "1a", 0.6594, 0.3518, 0.3224], ["O", "1a", 0.6792, 0.0709, 1.0033], ["O", "1a", 0.7525, 0.5566, 0.9732], ["O", "1a", 0.7711, 0.8898, 0.5436], ["O", "1a", 0.8507, 0.0158, 0.2854], ["O", "1a", 0.879, 0.2661, 0.0233], ["O", "1a", 0.9118, 0.4613, 0.1614], ["O", "1a", 0.9026, 0.1962, 0.5471], ["O", "1a", 0.9502, 0.3817, 0.6817], ["O", "1a", 0.9706, 0.6329, 0.4172]], "relaxed_in": "r²SCAN", "starting_structure": "a guess, made by putting other elements into another crystal's structure, and relaxing or resizing it with learned potentials"}, "values": {"band_gap_eV": 2.21, "gap_type": "indirect", "valence_top_at": "zone-boundary point k = (0, 0.5, 0)", "conduction_bottom_at": "zone-boundary point k = (0.5, 0, 0.5)", "least_direct_gap_eV": 2.3, "least_direct_gap_at": "zone-boundary point k = (0.5, 0.5, 0)", "sizes_of_the_largest_moments_within_atomic_spheres_μB": {"O": 0.49}}, "ground_state": {"method": "r²SCAN", "program": "dft", "energy_above_hull_meV_per_atom": 24, "band_gap_eV": 0.97, "magnetic_order": "ferromagnetic", "kind_of_order_is_decided_in_this_method": false}, "notes_on_the_results": {"notes": ["Both edges belong to the minority spin.", "The remaining notes are on the crystal's structure and ground state.", "The magnetic order is undecided, since the lowest states are too close to rank with confidence."]}, "run_times": {"this_property": ["HSE06 single point with band energies (50 atoms, 12 k-points, bands at 7 k-points, spin-polarised): 5.8 min on 32 vCPUs (AMD EPYC)."]}}